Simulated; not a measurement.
{"material": "amorphous Sb₁₅S₆₄.₆Te₂₀.₄", "family": "chalcogenide glasses", "design": {"Ge": 0, "As": 0, "Sb": 15, "Si": 0, "Ga": 0, "chalcogens": {"S": 76, "Te": 24}}, "nominal_atomic_percent": {"Sb": 15, "S": 64.6, "Te": 20.4}, "method": "One small cell of this glass. Two learned potentials were used, both NEPs fitted to r²SCAN-D3. The second is the first, fitted further with 1,739 structures of Sb with S, Se or Te. The second quenched this cell from the melt, at the density of its own larger glasses. The first's quench, which is also among the runs, only gave the glass's own record its density. r²SCAN-D3 in the DFT code relaxed the atoms without spin, with the volume held, and HSE06 was run on the result. A gap lies between a cell's highest filled and lowest empty levels at Γ. The gap without tail states leaves about four orbitals per hundred atoms out of each band. The formation energy is from the elements' crystals, with no correction. The quench is many orders of magnitude faster than any real melt's, and the glass has no hydrogen or pores, so a deposited film may be denser or lighter. This composition may crystallise or unmix when it is really melted. The potentials' structures are approximate, which can leave the gaps a little too narrow, and the second's haven't been compared with measurements. No glass with Sb and without Ge was compared with measurements.", "check_against_measurements": "None of these values has been checked against measurements.", "atoms_in_the_cell": {"S": 53, "Sb": 12, "Te": 17}, "shows_crystalline_order": false, "formation_energy_ev_per_atom": 0.006, "r2scan_gap_ev": null, "r2scan_gap_without_tail_states_ev": 1.498, "hse06_gap_ev": null, "hse06_gap_without_tail_states_ev": 1.967, "relaxation": {"converged": true, "largest_force_left_ev_per_angstrom": 0.037}, "structure_from_the_learned_potential": {"cubic_cell_side_angstrom": 13.376, "positions_angstrom": {"S": [[4.788, 6.056, 12.33], [0.448, 7.213, 12.348], [2.841, 11.151, 9.424], [10.056, 11.219, 1.013], [2.016, 3.018, 5.032], [6.43, 10.516, 9.736], [8.767, 11.634, 5.467], [2.522, 3.99, 1.612], [5.111, 13.106, 0.625], [4.148, 9.925, 12.397], [1.071, 11.01, 3.961], [3.683, 1.898, 5.403], [3.549, 2.221, 11.189], [11.886, 4.888, 6.767], [4.246, 1.209, 3.521], [7.416, 0.996, 9.91], [5.048, 9.764, 6.897], [5.591, 6.77, 4.609], [1.643, 12.75, 12.465], [2.412, 6.779, 7.708], [12.593, 2.742, 2.806], [10.678, 10.079, 7.675], [12.053, 6.914, 6.507], [6.193, 4.653, 11.841], [6.978, 12.6, 13.27], [7.418, 7.459, 5.04], [9.064, 1.56, 1.612], [2.753, 7.603, 9.558], [13.274, 11.684, 12.512], [12.723, 12.344, 8.991], [1.864, 7.736, 2.233], [9.668, 9.847, 5.898], [8.862, 7.852, 1.132], [6.455, 0.432, 6.605], [7.358, 5.239, 8.72], [5.871, 6.627, 8.509], [11.331, 10.792, 2.567], [2.957, 11.44, 4.554], [0.403, 0.448, 5.958], [1.171, 4.114, 9.137], [2.983, 12.614, 7.994], [0.255, 2.918, 12.556], [6.203, 1.739, 3.26], [6.997, 3.797, 7.34], [10.021, 1.302, 7.149], [10.42, 4.97, 12.959], [6.216, 9.83, 2.145], [2.726, 4.772, 7.982], [10.826, 4.804, 8.51], [5.29, 6.684, 0.839], [10.24, 5.361, 3.158], [9.001, 8.296, 10.688], [10.236, 1.346, 13.301]], "Sb": [[4.126, 10.846, 1.329], [2.063, 4.228, 11.493], [8.645, 5.414, 1.246], [8.214, 12.583, 2.077], [0.082, 4.391, 1.149], [0.98, 0.705, 8.364], [8.376, 12.91, 7.808], [6.763, 8.609, 0.073], [9.33, 3.096, 11.789], [7.112, 8.467, 7.359], [4.673, 11.876, 10.958], [5.709, 1.869, 8.433]], "Te": [[8.481, 10.63, 11.01], [13.001, 11.584, 5.879], [0.519, 8.314, 10.175], [0.758, 9.045, 0.578], [9.705, 1.743, 4.814], [5.295, 2.58, 12.825], [0.235, 7.44, 4.352], [12.726, 0.464, 2.122], [8.869, 4.502, 5.008], [2.789, 4.941, 3.795], [10.489, 7.857, 8.725], [4.001, 9.11, 4.876], [11.351, 8.332, 2.857], [11.394, 2.757, 9.863], [1.98, 0.429, 1.283], [11.775, 13.118, 11.105], [6.187, 4.237, 3.662]]}}, "structure_relaxed_by_dft": {"cubic_cell_side_angstrom": 13.376, "positions_angstrom": {"S": [[5.113, 6.64, 11.744], [1.527, 7.515, 12.985], [3.101, 11.159, 9.361], [10.494, 11.763, 0.694], [1.538, 3.272, 5.564], [6.593, 10.292, 9.793], [8.402, 10.112, 6.043], [2.398, 4.374, 2.052], [5.582, 0.088, 0.452], [4.103, 10.347, 12.478], [1.819, 11.274, 3.897], [3.345, 2.576, 6.196], [3.861, 2.899, 10.794], [11.218, 4.258, 6.428], [3.83, 1.222, 4.637], [8.334, 0.8, 9.551], [4.937, 9.13, 7.213], [5.056, 6.632, 4.502], [2.086, 0.117, 11.901], [0.833, 7.978, 8.309], [12.389, 2.837, 2.305], [10.975, 9.245, 8.171], [12.004, 5.965, 7.161], [6.593, 5.226, 11.54], [7.157, 12.524, 12.82], [6.891, 7.369, 4.833], [9.003, 1.739, 1.069], [0.502, 9.005, 10.048], [0.809, 11.944, 12.228], [12.868, 12.165, 8.851], [1.508, 8.01, 3.097], [10.309, 9.363, 6.255], [8.376, 7.686, 1.61], [6.519, 12.794, 6.834], [7.144, 4.483, 8.256], [5.535, 5.773, 8.052], [11.487, 11.655, 2.52], [3.554, 10.774, 4.79], [0.425, 0.488, 5.891], [1.62, 4.8, 9.01], [3.013, 12.533, 7.851], [0.398, 3.42, 12.342], [5.799, 1.406, 4.238], [6.85, 3.006, 6.855], [10.323, 0.18, 6.296], [10.325, 5.244, 12.854], [6.145, 10.13, 2.148], [2.399, 6.662, 8.542], [10.229, 3.21, 7.917], [4.965, 7.034, 0.382], [9.99, 5.04, 3.005], [9.234, 8.286, 11.254], [10.358, 1.554, 12.892]], "Sb": [[4.269, 11.472, 1.289], [2.276, 4.739, 11.411], [8.455, 5.323, 1.071], [8.385, 12.695, 1.57], [0.077, 4.66, 1.119], [1.023, 0.622, 8.28], [8.72, 12.211, 7.678], [6.704, 8.814, 0.142], [9.485, 3.334, 11.441], [6.943, 7.699, 7.325], [4.983, 11.917, 10.793], [6.226, 1.184, 8.519]], "Te": [[8.812, 10.545, 10.821], [13.346, 11.52, 5.475], [12.869, 7.448, 11.604], [1.405, 9.362, 1.148], [9.641, 1.226, 4.298], [5.611, 3.158, 12.407], [12.712, 8.176, 4.403], [0.376, 0.819, 2.214], [8.621, 3.963, 4.716], [1.837, 5.249, 4.215], [10.463, 7.078, 9.205], [3.469, 8.364, 5.479], [11.081, 9.198, 2.587], [11.767, 3.333, 9.841], [2.572, 1.188, 0.777], [12.168, 12.625, 11.097], [6.217, 3.493, 2.997]]}}, "notes_on_the_results": {"why_null": "Values of r2scan_gap_ev and hse06_gap_ev that aren't known to be sound are left out."}, "run_times": ["the first learned potential's quench at 0.5 K/ps in LAMMPS, 4 melts to a run, 4 runs (399 to 401 atoms): 6,055 to 7,322 s each on 4 vCPUs (AMD EPYC).", "the second learned potential's quench at 0.5 K/ps in LAMMPS, 16 melts to a run: 5,535 s on 16 vCPUs (AMD EPYC).", "the second learned potential's quench of small cells in LAMMPS, 6 cells to a run: 145 s on 8 vCPUs (AMD EPYC).", "r²SCAN-D3 relaxation of the atoms in the DFT code, 6 cells to a run: 1,549 s on 16 vCPUs (Intel Xeon).", "HSE06 single point, 6 cells to a run: 169 s on 16 vCPUs (Intel Xeon).", "r²SCAN-D3 single point, 6 cells to a run: 47 s on 16 vCPUs (Intel Xeon)."]}